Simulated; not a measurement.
{"formula": "Ba6La2Al4O15", "space_group": "P2/c", "property": "band gap", "method": {"name": "HSE06, without phonons or spin–orbit coupling, but for the values that name the coupling", "program": "dft", "known_error": "In our tests on crystals other than halides to which it gave 4 to 6 eV, HSE06 missed 14 measured band gaps by 0.4 eV on average, nearly always too narrow, and 28 edges of absorption by as much, either way."}, "values": {"band_gap_eV": 5.68, "gap_type": "direct", "valence_top_at": "Γ", "conduction_bottom_at": "Γ", "least_direct_gap_eV": 5.68, "band_gap_with_spin_orbit_eV": 5.68}, "structure": {"cell": {"a": 8.005, "b": 5.995, "c": 18.671, "beta": 91.23}, "sites": [["Ba", "2e", 0, 0.2168, 0.25], ["Ba", "2f", 0.5, 0.1665, 0.25], ["Ba", "4g", 0.0338, 0.2536, 0.5929], ["Ba", "4g", 0.494, 0.2596, 0.5847], ["La", "4g", 0.246, 0.2472, 0.4104], ["Al", "4g", 0.2192, 0.2806, 0.765], ["Al", "4g", 0.2478, 0.2454, 0.0598], ["O", "2e", 0, 0.7071, 0.25], ["O", "4g", 0.0635, 0.266, 0.1109], ["O", "4g", 0.2354, 0.4717, 0.9976], ["O", "4g", 0.2379, 0.0071, 0.5102], ["O", "4g", 0.2481, 0.0773, 0.834], ["O", "4g", 0.2702, 0.4561, 0.3005], ["O", "4g", 0.303, 0.1833, 0.6859], ["O", "4g", 0.4536, 0.2599, 0.0968]], "relaxed_in": "r²SCAN", "starting_structure": "a guess, made by putting other elements into another crystal's structure, and relaxing or resizing it with learned potentials"}, "ground_state": {"method": "r²SCAN", "program": "dft", "energy_above_hull_meV_per_atom": 0, "band_gap_eV": 4.75, "magnetic_order": "none"}, "notes_on_the_results": {"notes": ["Spin–orbit coupling doesn't change the gap in r²SCAN on this structure, and so is taken not to change HSE06's."]}, "run_times": {"this_property": ["HSE06 single point with band energies (54 atoms, 8 k-points, bands at 4 k-points): 42 s on 32 vCPUs (AMD EPYC).", "r²SCAN+SOC single point with band energies (54 atoms, 12 k-points, with a search for the band edges over many further k-points): 71 s on 16 vCPUs (AMD EPYC).", "Together these used 41 vCPU-minutes.", "Of these, the runs added for a study of the band edges with spin–orbit coupling (methods run: r²SCAN+SOC) used 19 vCPU-minutes.", "A calculation may also rest on runs that weren't added for it."]}}